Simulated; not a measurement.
{"series": "added HX (7.4 per nm², or 2/3 for each (1×1) cell of the unreconstructed face), on hydroxylated wurtzite ZnO(0001), with 5.6 bridging OH per nm²", "what_changes": "the halogen X", "about": "These values are gathered from the members' own records, and the series may have further members that aren't given here. A pair of members is compared in the methods that have both. The methods disagree on it if two put it in opposite orders, each by more than any stated margin, and it's otherwise too close to tell if one is within that margin. Signs are counted likewise. A percentage is null where the mean size is within the margin. Agreement between methods doesn't show that they're right.", "quantities": [{"quantity": "the mean energy of HX(g) → HX(surface, split or whole), in eV", "methods_and_checks": ["r²SCAN+rVV10, on the lowest structures that a search on learned potentials and DFT's relaxations found. A mean or a change counts from the starting surface. RPBE, rev-vdW-DF2 and HSE06 are single points on the r²SCAN+rVV10 structures and lattice, and of those only rev-vdW-DF2 has dispersion. The cell keeps the untreated lattice, so a modified layer can be strained. Energies have no zero-point, thermal or spin–orbit terms, and none is a barrier. These values haven't been checked against measurements."], "members": [{"member": "F", "note": "Back bonds broken in the cell: 15 (8 of them to the starting surface's bridging OH, NHₓ or F). Added atoms that lie beneath a neighbour, other than H on N, O or a halogen: 2. Still whole: 0 of the 8 HF. New bonds among the surface's own atoms: 1 Zn–O. Formed, and still on the surface: 6 H₂O (6 bonded to an atom of the surface).", "r²SCAN+rVV10": -1.48, "RPBE": -0.88, "rev-vdW-DF2": -1.27, "HSE06": -1.22}, {"member": "Cl", "note": "Back bonds broken in the cell: 12. Added atoms that lie beneath a neighbour, other than H on N, O or a halogen: 2. Atoms other than H, N, O, S and halogens that lie over 1.2 Å from the starting places that they best match: 4 Zn (up to 2.7 Å; 4 lifted by over 1.5 Å, and at most 2.7). Still whole: 0 of the 8 HCl. New bonds to the starting surface's terminal groups aren't counted, though those can take part.", "r²SCAN+rVV10": -1.66, "RPBE": -1.0, "rev-vdW-DF2": -1.46, "HSE06": -1.42}], "agreement": {"margin": 0.03, "all methods": {"on_each_member's_sign": {"agree": 2, "disagree": 0}, "on_each_pair's_order": {"agree": 1, "disagree": 0}}, "RPBE against r²SCAN+rVV10": {"on_each_member's_sign": {"agree": 2, "disagree": 0}, "on_each_pair's_order": {"agree": 1, "disagree": 0}, "mean_difference": 0.63, "mean_absolute_difference_as_percent_of_the_mean_size": 40.1, "mean_absolute_difference_in_changes_between_members_as_percent_of_their_mean_size": 33.3}, "rev-vdW-DF2 against r²SCAN+rVV10": {"on_each_member's_sign": {"agree": 2, "disagree": 0}, "on_each_pair's_order": {"agree": 1, "disagree": 0}, "mean_difference": 0.205, "mean_absolute_difference_as_percent_of_the_mean_size": 13.1, "mean_absolute_difference_in_changes_between_members_as_percent_of_their_mean_size": 5.6}, "HSE06 against r²SCAN+rVV10": {"on_each_member's_sign": {"agree": 2, "disagree": 0}, "on_each_pair's_order": {"agree": 1, "disagree": 0}, "mean_difference": 0.25, "mean_absolute_difference_as_percent_of_the_mean_size": 15.9, "mean_absolute_difference_in_changes_between_members_as_percent_of_their_mean_size": 11.1}}}, {"quantity": "the rise of the vacuum level over the slab's inside, in eV", "methods_and_checks": ["r²SCAN+rVV10, on the lowest structures that a search on learned potentials and DFT's relaxations found. A mean or a change counts from the starting surface. RPBE, rev-vdW-DF2 and HSE06 are single points on the r²SCAN+rVV10 structures and lattice, and of those only rev-vdW-DF2 has dispersion. The cell keeps the untreated lattice, so a modified layer can be strained. Energies have no zero-point, thermal or spin–orbit terms, and none is a barrier. These values haven't been checked against measurements. A rebuilt layer's shift of levels depends on the structure that its search ended in, which all the methods share. In 76 such layers a second search moved it by a mean 22% (0.24 eV) in r²SCAN+rVV10, and by up to 2 eV, with a change of sign. It moved 78 plain overlayers' shifts by a mean 4%, and seven of those by 0.05 to 0.5 eV."], "members": [{"member": "F", "r²SCAN+rVV10": 1.84, "RPBE": 1.73, "rev-vdW-DF2": 1.73, "HSE06": 2.03}, {"member": "Cl", "r²SCAN+rVV10": 2.58, "RPBE": 2.48, "rev-vdW-DF2": 2.43, "HSE06": 2.74}], "agreement": {"margin": 0.03, "all methods": {"on_each_member's_sign": {"agree": 2, "disagree": 0}, "on_each_pair's_order": {"agree": 1, "disagree": 0}}, "RPBE against r²SCAN+rVV10": {"on_each_member's_sign": {"agree": 2, "disagree": 0}, "on_each_pair's_order": {"agree": 1, "disagree": 0}, "mean_difference": -0.105, "mean_absolute_difference_as_percent_of_the_mean_size": 4.8, "mean_absolute_difference_in_changes_between_members_as_percent_of_their_mean_size": 1.4}, "rev-vdW-DF2 against r²SCAN+rVV10": {"on_each_member's_sign": {"agree": 2, "disagree": 0}, "on_each_pair's_order": {"agree": 1, "disagree": 0}, "mean_difference": -0.13, "mean_absolute_difference_as_percent_of_the_mean_size": 5.9, "mean_absolute_difference_in_changes_between_members_as_percent_of_their_mean_size": 5.4}, "HSE06 against r²SCAN+rVV10": {"on_each_member's_sign": {"agree": 2, "disagree": 0}, "on_each_pair's_order": {"agree": 1, "disagree": 0}, "mean_difference": 0.175, "mean_absolute_difference_as_percent_of_the_mean_size": 7.9, "mean_absolute_difference_in_changes_between_members_as_percent_of_their_mean_size": 4.1}}}, {"quantity": "the energy to take off ZnX₂(g), in eV", "methods_and_checks": ["r²SCAN+rVV10. Each value is one local removal from the lowest structure that a search found, with ligands from within 5 Å. What stays behind was only relaxed, so a value is an upper bound, and can jump by several eV between members with the atom that was within reach and how well its hole heals. All the methods share those structures, so their agreement doesn't make such a jump a trend in etching. None has been checked against a measurement. RPBE, rev-vdW-DF2 and HSE06 are single points on the r²SCAN+rVV10 structures and lattice, and of those only rev-vdW-DF2 has dispersion. The cell keeps the untreated lattice, so a modified layer can be strained. Energies have no zero-point, thermal or spin–orbit terms, and none is a barrier."], "members": [{"member": "F", "note": "Bonds cut: 3 Zn–O and 4 Zn–F. It had 2 of its 2 ligands already.", "r²SCAN+rVV10": 4.22, "RPBE": 1.83, "rev-vdW-DF2": 3.3, "HSE06": 3.22}, {"member": "Cl", "note": "Bonds cut: 2 Zn–Cl and 2 Zn–O. It had 2 of its 2 ligands already.", "r²SCAN+rVV10": 2.61, "RPBE": 0.98, "rev-vdW-DF2": 2.14, "HSE06": 1.84}], "agreement": {"margin": 0.03, "all methods": {"on_each_member's_sign": {"agree": 2, "disagree": 0}, "on_each_pair's_order": {"agree": 1, "disagree": 0}}, "RPBE against r²SCAN+rVV10": {"on_each_member's_sign": {"agree": 2, "disagree": 0}, "on_each_pair's_order": {"agree": 1, "disagree": 0}, "mean_difference": -2.01, "mean_absolute_difference_as_percent_of_the_mean_size": 58.9, "mean_absolute_difference_in_changes_between_members_as_percent_of_their_mean_size": 47.2}, "rev-vdW-DF2 against r²SCAN+rVV10": {"on_each_member's_sign": {"agree": 2, "disagree": 0}, "on_each_pair's_order": {"agree": 1, "disagree": 0}, "mean_difference": -0.695, "mean_absolute_difference_as_percent_of_the_mean_size": 20.4, "mean_absolute_difference_in_changes_between_members_as_percent_of_their_mean_size": 28.0}, "HSE06 against r²SCAN+rVV10": {"on_each_member's_sign": {"agree": 2, "disagree": 0}, "on_each_pair's_order": {"agree": 1, "disagree": 0}, "mean_difference": -0.885, "mean_absolute_difference_as_percent_of_the_mean_size": 25.9, "mean_absolute_difference_in_changes_between_members_as_percent_of_their_mean_size": 14.3}}}, {"quantity": "the energy to take off H₂O(g), in eV", "methods_and_checks": ["r²SCAN+rVV10. Each value is one local removal from the lowest structure that a search found, with ligands from within 5 Å. What stays behind was only relaxed, so a value is an upper bound, and can jump by several eV between members with the atom that was within reach and how well its hole heals. All the methods share those structures, so their agreement doesn't make such a jump a trend in etching. None has been checked against a measurement. RPBE, rev-vdW-DF2 and HSE06 are single points on the r²SCAN+rVV10 structures and lattice, and of those only rev-vdW-DF2 has dispersion. The cell keeps the untreated lattice, so a modified layer can be strained. Energies have no zero-point, thermal or spin–orbit terms, and none is a barrier."], "members": [{"member": "F", "note": "Bonds cut: 1 Zn–O. It had 2 of its 2 ligands already.", "r²SCAN+rVV10": 0.89, "RPBE": 0.15, "rev-vdW-DF2": 0.74, "HSE06": 0.55}, {"member": "Cl", "note": "Bonds cut: 3 Zn–O and 1 O–H. It had 1 of its 2 ligands, and took 1 from other atoms.", "r²SCAN+rVV10": 1.36, "RPBE": 0.37, "rev-vdW-DF2": 1.05, "HSE06": 0.92}], "agreement": {"margin": 0.03, "all methods": {"on_each_member's_sign": {"agree": 2, "disagree": 0}, "on_each_pair's_order": {"agree": 1, "disagree": 0}}, "RPBE against r²SCAN+rVV10": {"on_each_member's_sign": {"agree": 2, "disagree": 0}, "on_each_pair's_order": {"agree": 1, "disagree": 0}, "mean_difference": -0.865, "mean_absolute_difference_as_percent_of_the_mean_size": 76.9, "mean_absolute_difference_in_changes_between_members_as_percent_of_their_mean_size": 53.2}, "rev-vdW-DF2 against r²SCAN+rVV10": {"on_each_member's_sign": {"agree": 2, "disagree": 0}, "on_each_pair's_order": {"agree": 1, "disagree": 0}, "mean_difference": -0.23, "mean_absolute_difference_as_percent_of_the_mean_size": 20.4, "mean_absolute_difference_in_changes_between_members_as_percent_of_their_mean_size": 34.0}, "HSE06 against r²SCAN+rVV10": {"on_each_member's_sign": {"agree": 2, "disagree": 0}, "on_each_pair's_order": {"agree": 1, "disagree": 0}, "mean_difference": -0.39, "mean_absolute_difference_as_percent_of_the_mean_size": 34.7, "mean_absolute_difference_in_changes_between_members_as_percent_of_their_mean_size": 21.3}}}]}